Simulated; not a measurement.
{"series": "Adsorption of compounds of W on hydroxylated monoclinic ZrO₂(-111), with 4.5 bridging OH per nm²", "what_changes": "the ligands", "about": "These values are gathered from the members' own records, and the series may have further members that aren't given here. A pair of members is compared in the methods that have both. The methods disagree on it if two put it in opposite orders, each by more than any stated margin, and it's otherwise too close to tell if one is within that margin. Signs are counted likewise. A percentage is null where the mean size is within the margin. Agreement between methods doesn't show that they're right.", "quantities": [{"quantity": "adsorption energy, in eV", "methods_and_checks": ["Plane-wave PAW DFT, with one adsorbate in a periodic slab's cell. A learned potential proposed the poses, r²SCAN+rVV10 relaxed the best, and the other functionals took its lowest structure, which they relaxed again on metals and left as it was elsewhere, so another form may be lower in them. Each value is for the lowest structure found in which the adsorbate stays whole, counted from the clean slab and the free adsorbate, and is negative for binding. A member that reacted in every start, or in effect in its lowest structure, is missing. Reactions weren't searched for and no barrier was calculated, so a member with no remark on a lower product may be only metastable too. Members can also differ in their cell, as each one's coverage shows, and unlike surfaces in their slab's thickness and in how fully they're ended."], "members": [{"member": "WOCl4", "note": "0.8 per nm²; W bonded to the surface's O at 2.05 Å, hydrogen-bonded, with 1 Zr–O bond of the slab opened; its class is unchecked against measurements", "r²SCAN+rVV10": -2.58, "rev-vdW-DF2": -2.15, "RPBE-D3": -1.76, "HSE06-D3": -2.98, "ωB97M-V": -2.83}, {"member": "WCl5", "note": "0.8 per nm²; W bonded to the surface's O at 1.78 Å, hydrogen-bonded, with 1 O–H bond of the slab opened; its class is unchecked against measurements", "r²SCAN+rVV10": -3.38, "rev-vdW-DF2": -2.88, "RPBE-D3": -2.84, "HSE06-D3": -3.8, "ωB97M-V": -3.66}, {"member": "WF6", "note": "0.8 per nm²; W bonded to the surface's O at 1.96 Å, hydrogen-bonded, with 1 Zr–O bond of the slab opened; its class is unchecked against measurements", "r²SCAN+rVV10": -2.86, "rev-vdW-DF2": -2.19, "RPBE-D3": -1.52, "HSE06-D3": -2.88, "ωB97M-V": -2.94}, {"member": "WCl6", "note": "0.8 per nm²; W bonded to the surface's O at 1.77 Å, hydrogen-bonded, with 2 Zr–O bonds of the slab opened; the search also met a lower product of a reaction, at -3.50 eV in r²SCAN+rVV10; its class is unchecked against measurements", "r²SCAN+rVV10": -1.55, "rev-vdW-DF2": -1.21, "RPBE-D3": -0.98, "HSE06-D3": -2.14, "ωB97M-V": -2.01}, {"member": "W(CO)6", "note": "0.8 per nm²; O bonded to the surface's Zr at 2.61 Å; its class is unchecked against measurements", "r²SCAN+rVV10": -0.73, "rev-vdW-DF2": -0.52, "RPBE-D3": -0.53, "HSE06-D3": -0.85, "ωB97M-V": -0.77}], "agreement": {"margin": 0.05, "all methods": {"on_each_member's_sign": {"agree": 5, "disagree": 0}, "on_each_pair's_order": {"agree": 9, "disagree": 1}}, "rev-vdW-DF2 against r²SCAN+rVV10": {"on_each_member's_sign": {"agree": 5, "disagree": 0}, "on_each_pair's_order": {"agree": 9, "disagree": 0, "too_close_to_tell": 1}, "mean_difference": 0.43, "mean_absolute_difference_as_percent_of_the_mean_size": 19.4, "mean_absolute_difference_in_changes_between_members_as_percent_of_their_mean_size": 16.3}, "RPBE-D3 against r²SCAN+rVV10": {"on_each_member's_sign": {"agree": 5, "disagree": 0}, "on_each_pair's_order": {"agree": 9, "disagree": 1}, "mean_difference": 0.694, "mean_absolute_difference_as_percent_of_the_mean_size": 31.3, "mean_absolute_difference_in_changes_between_members_as_percent_of_their_mean_size": 38.7}, "HSE06-D3 against r²SCAN+rVV10": {"on_each_member's_sign": {"agree": 5, "disagree": 0}, "on_each_pair's_order": {"agree": 9, "disagree": 1}, "mean_difference": -0.31, "mean_absolute_difference_as_percent_of_the_mean_size": 14.0, "mean_absolute_difference_in_changes_between_members_as_percent_of_their_mean_size": 21.8}, "ωB97M-V against r²SCAN+rVV10": {"on_each_member's_sign": {"agree": 5, "disagree": 0}, "on_each_pair's_order": {"agree": 10, "disagree": 0}, "mean_difference": -0.222, "mean_absolute_difference_as_percent_of_the_mean_size": 10.0, "mean_absolute_difference_in_changes_between_members_as_percent_of_their_mean_size": 15.7}}}]}